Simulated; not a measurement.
{"material": "P6₃/mmc Ru(0001) on Pnma Sr₃GeO(100)", "family": "metals on semiconductors and insulators", "design": {"substrate": "Sr3GeO", "film": "Ru", "fit": 1}, "method": "One abrupt interface between two stoichiometric slabs in vacuum, at 0 K, with the film strained to the substrate. Indices are on the axes of each space group's standard setting. Each crystal was relaxed beforehand in r²SCAN+rVV10 in VASP. The learned potential PET-MAD ranked its faces and endings, and with D3 chose the arrangement, and but for magnetic metals and some other magnets set the film's thinning and inner displacements and each slab's far face, which DFT holds as they are. r²SCAN+rVV10 in our DFT code (PAW, 480 eV, dipole correction) relaxed up to 6 Å on each side of the interface, and the same atoms of each slab alone, for up to three pairs of endings. The values are those of the pair with the highest work of separation less the cost of its two cuts, which is the potential's less what the bare slabs gain in DFT. Band edges are those of the unstrained bulk crystals in HSE06, plus any spin–orbit shift from r²SCAN in VASP, lined up by the atoms' potentials in each slab's middle, and followed to the interface along any field there.", "check_against_measurements": {"summary": "The barriers were compared with published measurements on 249 pairs, whatever face was measured and with a pair's two barriers related by its measured gap, and were 0.45 eV off for electrons and 0.53 for holes (root mean square), with the largest misses on wide gaps. Their differences between two substrates under one metal beat predicting none, though for electrons only narrowly without the gaps of over 5 eV, but those between two metals on one substrate didn't: they were 0.44 eV off against 0.38, though 70% of those measured at 0.2 eV or more had the right sign. The works were compared with those of 62 pairs, mostly from liquid drops on ceramics or glass and then raised by 28% (the median by which the solid metals' calculated surface energies exceed their liquids' measured surface tensions), and were 0.76 J/m² too high on average, most of all on nitrides, SiC and diamond, and their differences were worse than predicting none (1.04 against 0.54 J/m²). The dipole is unchecked. Where two metals' barriers were calculated to differ by 0.65 eV or more, the measured difference was typically a third of that, so a ranking of metals is the calculation's, and may not hold in real contacts. The 25 electron barriers that were calculated at 0.6 eV or less, with 1.5 eV or more for holes, were 0.5 eV too low on average. About a fifth of the library was added after this comparison: most of its magnets, ordered alloys and semimetals, every crystal of over 24 atoms, and those with Pr, Nd or a noble gas. Eleven electron barriers with those metals, seven of them Cr's, were then 0.77 eV off, or 0.43 without Cr on BN, which was 2.2 eV too low. Three more were stopped unfinished.", "properties": {"electron barrier": {"bar": "missed, with an error in a change of substrate of 0.63 eV, against a bar of 0.40 and 1.31 for predicting no change", "least_change_taken_as_resolved": "0.65 eV"}, "hole barrier": {"bar": "missed, with an error in a change of substrate of 0.80 eV, against a bar of 0.40 and 1.71 for predicting no change", "least_change_taken_as_resolved": "0.8 eV"}}, "failed": {"a barrier's change between two metals on one substrate": "an error of 0.44 eV, against a bar of 0.40 and 0.38 for predicting no change", "work of separation": "an error in a change of 1.04 J/m², against a bar of 0.45 and 0.54 for predicting no change"}}, "known_limit": "Against measurements of liquid metals on crystals with a gap, this method's works of separation did worse than predicting no change. They are those of ideal, clean faces, and can be many times the measured ones, above all on diamond, SiC and nitrides.", "warnings": ["Nothing tests how far the two crystals would react in time, or whether this interface could be grown. Other faces, endings or oxygen contents can give very different values."], "caution": "Some of these results are doubtful; see the notes after them.", "substrate": {"formula": "Sr3GeO", "space_group": "Pnma", "lattice_lengths_A": [7.117, 10.069, 7.128], "face": "(100)", "cells_in_the_ending": 1, "outer_planes_before_relaxing": "Sr₂, Sr₂Ge₂O₂ at 1.6 Å", "on_the_relaxed_bare_face": "each element's outermost atom lies at a depth of 0.0 Å for Sr, 1.3 Å for O and 1.5 Å for Ge", "hse06_gap_eV": 0.66, "r2scan_rvv10_gap_without_spin_orbit_coupling_eV": 0.51, "spin_orbit_coupling_included": true, "bare_ionisation_energy_eV": 1.99, "bare_electron_affinity_eV": 1.33}, "film": {"formula": "Ru", "space_group": "P6_3/mmc", "lattice_lengths_A": [2.699, 2.699, 4.267], "face": "(0001)", "cells_in_the_ending": 1, "outer_planes_before_relaxing": "Ru, Ru at 2.1 Å", "note": "The lattice lengths are the unstrained crystal's, and the bare levels the strained film's.", "bare_work_function_eV": 5.05}, "fit": "11 cells of Ru(0001) on 1 of Sr₃GeO(100), with [5-4-10] along [001], in 71.8 Å² and 136 atoms; the film is strained by +5.0% and −1.5% in the plane and −0.6% along its normal", "values": {"electron_barrier_eV": 0.72, "hole_barrier_eV": -0.06, "work_of_separation_J_per_m2": 1.76, "shortest_distance_across_A": 2.52, "interface_dipole_eV": 3.0}, "standard_errors": {"electron_barrier_eV": 0.2, "hole_barrier_eV": 0.2, "interface_dipole_eV": 0.2}, "definitions": {"electron_barrier_eV": "The substrate's conduction edge less the Fermi level.", "hole_barrier_eV": "The Fermi level less the substrate's valence edge.", "work_of_separation_J_per_m2": "The energy to part the interface into two relaxed slabs, with the film still strained.", "shortest_distance_across_A": "The shortest distance between an atom of the substrate and one of the film.", "interface_dipole_eV": "How far joining raises the film's levels against the substrate's, from where a common vacuum level puts them.", "standard_errors": "Rough allowances for tied endings, a field in a slab, charge in r²SCAN's bands or a semimetal's gap on the k-mesh. They aren't statistical, and leave out the method's own error."}, "search": ["the learned potential PET-MAD, with D3's dispersion, relaxed 48 placings of 2 pairs of endings, and has a work of separation of 1.78 J/m² for this one", "Sr₃GeO ends, before relaxing and in one cell of its face, in Sr₂, Sr₂Ge₂O₂ at 1.6 Å", "Ru ends, before relaxing and in one cell of its face, in Ru, Ru at 2.1 Å"], "other_endings": ["in the same DFT with Sr₃GeO ending in Sr, Sr at 0.3 Å, Sr₂Ge₂O₂ at 2.0 Å (the cut goes through a plane of Sr₂, and leaves it partly filled, with Sr), which ranks 0.42 J/m² behind: electron barrier 0.86 eV, hole barrier −0.20 eV, dipole +2.89 eV and work of separation 1.40 J/m², with a bare ionisation energy of 1.95 eV for Sr₃GeO and Ru–Sr nearest across (its joined cell's furthest atom, of Sr, moved 1.26 Å; less sure, for charge in r²SCAN's own bands, a negative barrier and a rearranged joined cell)"], "bonding": "shortest distance across 2.52 Å (Ru–Ge, the film's atom first); contacts within 1.17 times their covalent radii and 0.7 Å of both atoms' shortest: Ru–Ge 4.2 per nm² at 2.52–2.55 Å, Ru–Sr 13.9 per nm² at 2.91–3.71 Å", "structure": {"cell_A": [[7.128, 0.0, 0.0], [0.0, 10.069, 0.0], [0.0, 0.0, 50.4]], "symbols": "Sr Sr Ge Sr O O Sr Ge Sr Sr Sr Sr Ge Sr O O Sr Ge Sr Sr Sr Sr Ge Sr O O Sr Ge Sr Sr Sr Sr Ge Sr O O Sr Ge Sr Sr Sr Sr Ge Sr O O Sr Ge Sr Sr Sr Sr Ge Sr O O Sr Ge Sr Sr Sr Sr Ge Sr O O Sr Ge Sr Sr Ru Ru Ru Ru Ru Ru Ru Ru Ru Ru Ru Ru Ru Ru Ru Ru Ru Ru Ru Ru Ru Ru Ru Ru Ru Ru Ru Ru Ru Ru Ru Ru Ru Ru Ru Ru Ru Ru Ru Ru Ru Ru Ru Ru Ru Ru Ru Ru Ru Ru Ru Ru Ru Ru Ru Ru Ru Ru Ru Ru Ru Ru Ru Ru Ru Ru", "substrate_atoms": 70, "positions_from_the_learned_potential_A": [[1.28, 0.06, 6.7], [1.28, 4.98, 6.7], [0.22, 7.55, 8.12], [3.94, 2.52, 7.77], [3.37, 0.06, 7.99], [3.37, 4.97, 7.99], [3.49, 7.55, 8.03], [0.11, 2.52, 8.22], [5.58, 9.89, 9.45], [5.58, 5.21, 9.45], [2.05, 0.26, 10.06], [2.05, 4.78, 10.06], [3.64, 7.55, 11.41], [6.74, 2.52, 11.54], [7.12, 0.01, 11.55], [7.12, 5.02, 11.55], [0.34, 7.55, 11.52], [3.58, 2.52, 11.72], [5.17, 9.77, 13.14], [5.17, 5.33, 13.14], [1.61, 0.29, 13.49], [1.61, 4.74, 13.49], [7.1, 7.55, 14.98], [3.97, 2.52, 15.05], [3.56, 0.0, 15.09], [3.56, 5.03, 15.09], [3.16, 7.55, 15.14], [0.03, 2.52, 15.21], [5.52, 9.77, 16.7], [5.52, 5.33, 16.7], [1.95, 0.29, 17.04], [1.95, 4.74, 17.04], [3.59, 7.55, 18.54], [6.72, 2.52, 18.61], [0.0, 0.0, 18.65], [0.0, 5.03, 18.65], [0.41, 7.55, 18.7], [3.54, 2.52, 18.77], [5.17, 9.77, 20.26], [5.17, 5.33, 20.26], [1.61, 0.29, 20.6], [1.61, 4.74, 20.6], [7.1, 7.55, 22.09], [3.97, 2.52, 22.17], [3.56, 0.0, 22.21], [3.56, 5.03, 22.21], [3.16, 7.55, 22.26], [0.03, 2.52, 22.33], [5.52, 9.77, 23.82], [5.52, 5.33, 23.82], [1.95, 0.29, 24.16], [1.95, 4.74, 24.16], [3.57, 7.54, 25.46], [6.74, 2.52, 25.65], [7.12, 0.03, 25.77], [0.0, 5.0, 25.79], [0.43, 7.57, 25.75], [3.5, 2.52, 25.99], [5.02, 9.65, 27.3], [5.04, 5.44, 27.32], [1.69, 0.19, 27.94], [1.71, 4.89, 27.88], [7.12, 7.57, 28.85], [3.49, 2.64, 30.26], [3.68, 9.99, 29.3], [3.7, 5.05, 29.33], [2.85, 7.55, 30.24], [0.27, 2.53, 31.21], [5.75, 9.74, 30.63], [5.83, 5.42, 30.65], [0.83, 9.93, 43.7], [6.91, 1.06, 41.67], [0.84, 9.91, 39.53], [6.93, 1.06, 37.42], [0.86, 9.9, 35.28], [6.93, 1.04, 33.22], [2.77, 1.69, 43.7], [1.73, 2.89, 41.67], [2.79, 1.68, 39.53], [1.74, 2.89, 37.42], [2.79, 1.67, 35.27], [1.79, 2.9, 33.17], [5.36, 0.77, 43.7], [4.32, 1.98, 41.67], [5.38, 0.76, 39.53], [4.32, 1.98, 37.43], [5.39, 0.78, 35.33], [4.35, 1.94, 33.25], [2.12, 4.44, 43.7], [1.08, 5.64, 41.67], [2.14, 4.42, 39.53], [1.09, 5.63, 37.43], [2.14, 4.42, 35.3], [1.12, 5.64, 33.23], [4.71, 3.52, 43.7], [3.67, 4.72, 41.67], [4.73, 3.51, 39.53], [3.68, 4.71, 37.43], [4.73, 3.51, 35.3], [3.69, 4.73, 33.25], [0.18, 2.61, 43.7], [6.26, 3.81, 41.67], [0.19, 2.59, 39.53], [6.27, 3.8, 37.42], [0.21, 2.59, 35.28], [6.29, 3.75, 33.18], [1.47, 7.18, 43.7], [0.43, 8.39, 41.67], [1.49, 7.17, 39.53], [0.45, 8.39, 37.44], [1.48, 7.16, 35.3], [0.46, 8.34, 33.24], [4.07, 6.27, 43.7], [3.02, 7.47, 41.67], [4.08, 6.25, 39.53], [3.02, 7.47, 37.44], [4.09, 6.24, 35.34], [3.06, 7.43, 33.29], [6.66, 5.35, 43.7], [5.62, 6.55, 41.67], [6.67, 5.34, 39.53], [5.63, 6.54, 37.44], [6.68, 5.32, 35.28], [5.6, 6.63, 33.28], [3.42, 9.01, 43.7], [2.38, 0.15, 41.67], [3.43, 9.0, 39.53], [2.38, 0.15, 37.44], [3.42, 9.02, 35.33], [2.42, 0.09, 33.22], [6.01, 8.1, 43.7], [4.97, 9.3, 41.67], [6.03, 8.08, 39.53], [4.98, 9.3, 37.44], [6.05, 8.07, 35.35], [4.97, 9.26, 33.33]], "relaxed_positions_A": [[1.28, 0.06, 6.7], [1.28, 4.98, 6.7], [0.22, 7.55, 8.12], [3.94, 2.52, 7.77], [3.37, 0.06, 7.99], [3.37, 4.97, 7.99], [3.49, 7.55, 8.03], [0.11, 2.52, 8.22], [5.58, 9.89, 9.45], [5.58, 5.21, 9.45], [2.05, 0.26, 10.06], [2.05, 4.78, 10.06], [3.64, 7.55, 11.41], [6.74, 2.52, 11.54], [7.12, 0.01, 11.55], [7.12, 5.02, 11.55], [0.34, 7.55, 11.52], [3.58, 2.52, 11.72], [5.17, 9.77, 13.14], [5.17, 5.33, 13.14], [1.61, 0.29, 13.49], [1.61, 4.74, 13.49], [7.1, 7.55, 14.98], [3.97, 2.52, 15.05], [3.56, 0.0, 15.09], [3.56, 5.03, 15.09], [3.16, 7.55, 15.14], [0.03, 2.52, 15.21], [5.52, 9.77, 16.7], [5.52, 5.33, 16.7], [1.95, 0.29, 17.04], [1.95, 4.74, 17.04], [3.59, 7.55, 18.54], [6.72, 2.52, 18.61], [0.0, 0.0, 18.65], [0.0, 5.03, 18.65], [0.41, 7.55, 18.7], [3.54, 2.52, 18.77], [5.17, 9.77, 20.26], [5.17, 5.33, 20.26], [1.61, 0.29, 20.6], [1.61, 4.74, 20.6], [7.1, 7.55, 22.09], [3.97, 2.52, 22.17], [3.56, 0.0, 22.21], [3.56, 5.03, 22.21], [3.16, 7.55, 22.26], [0.03, 2.52, 22.33], [5.52, 9.77, 23.82], [5.52, 5.33, 23.82], [1.95, 0.29, 24.16], [1.95, 4.74, 24.16], [3.56, 7.53, 25.49], [6.77, 2.52, 25.67], [7.14, 0.04, 25.75], [0.02, 5.01, 25.77], [0.41, 7.57, 25.69], [3.53, 2.52, 25.96], [5.05, 9.67, 27.3], [5.09, 5.43, 27.32], [1.75, 0.14, 27.88], [1.78, 4.98, 27.82], [7.13, 7.59, 28.82], [3.47, 2.65, 30.22], [3.7, 10.0, 29.29], [3.75, 5.06, 29.31], [2.89, 7.58, 30.22], [0.23, 2.54, 31.28], [5.78, 9.76, 30.63], [5.88, 5.43, 30.65], [0.83, 9.91, 43.73], [6.91, 1.05, 41.69], [0.84, 9.9, 39.56], [6.92, 1.04, 37.44], [0.85, 9.88, 35.31], [6.92, 1.04, 33.29], [2.77, 1.67, 43.73], [1.73, 2.88, 41.69], [2.79, 1.66, 39.56], [1.72, 2.88, 37.43], [2.79, 1.65, 35.3], [1.78, 2.88, 33.24], [5.36, 0.76, 43.73], [4.32, 1.96, 41.69], [5.38, 0.74, 39.56], [4.31, 1.96, 37.44], [5.38, 0.76, 35.35], [4.32, 1.96, 33.3], [2.12, 4.42, 43.73], [1.08, 5.62, 41.69], [2.14, 4.41, 39.56], [1.07, 5.62, 37.45], [2.14, 4.41, 35.32], [1.12, 5.64, 33.3], [4.71, 3.5, 43.73], [3.67, 4.71, 41.69], [4.73, 3.49, 39.56], [3.66, 4.7, 37.44], [4.72, 3.5, 35.33], [3.68, 4.71, 33.3], [0.18, 2.59, 43.73], [6.26, 3.79, 41.69], [0.19, 2.58, 39.56], [6.26, 3.79, 37.43], [0.2, 2.57, 35.33], [6.29, 3.74, 33.26], [1.47, 7.17, 43.73], [0.43, 8.37, 41.69], [1.49, 7.15, 39.56], [0.44, 8.38, 37.45], [1.48, 7.15, 35.33], [0.46, 8.31, 33.28], [4.07, 6.25, 43.73], [3.02, 7.45, 41.69], [4.08, 6.24, 39.56], [3.02, 7.45, 37.45], [4.08, 6.22, 35.36], [3.04, 7.43, 33.33], [6.66, 5.34, 43.73], [5.62, 6.54, 41.69], [6.67, 5.32, 39.56], [5.62, 6.53, 37.45], [6.68, 5.32, 35.31], [5.57, 6.63, 33.33], [3.42, 9.0, 43.73], [2.38, 0.13, 41.69], [3.43, 8.98, 39.56], [2.36, 0.14, 37.45], [3.42, 9.0, 35.36], [2.44, 0.06, 33.29], [6.01, 8.08, 43.73], [4.97, 9.28, 41.69], [6.03, 8.07, 39.56], [4.96, 9.29, 37.45], [6.04, 8.06, 35.37], [4.96, 9.24, 33.37]], "largest_force_eV_per_A": 0.043}, "notes_on_the_results": {"warnings": ["The Fermi level has reached r²SCAN's own valence band, whose carriers hold it back, so the barriers are less sure. The edges are read just behind the relaxed atoms.", "A negative barrier's size isn't reliable, since the edges were corrected after the charge had settled, and the k-mesh misses the band's extremum. It means that there is little or no barrier, and that the other is about the gap.", "The joined cell has rearranged, moving an atom of Ge in Sr₃GeO by 1.9 Å, and another search could end elsewhere."]}, "run_times": ["structure search with the learned potential PET-MAD and D3 (136 atoms): 259 s on 16 vCPUs (AMD EPYC).", "r²SCAN+rVV10 potentials and edges of a bulk crystal in our DFT code (20 atoms): 9 s on 16 vCPUs (AMD EPYC).", "HSE06 band edges of a bulk crystal in our DFT code (20 atoms): 9 s on 60 vCPUs (AMD EPYC).", "r²SCAN+rVV10 relaxation of a slab in our DFT code, 5 runs (66 to 136 atoms): 52 to 604 s each on 16 vCPUs (AMD EPYC, Intel Xeon).", "r²SCAN+rVV10 single point of a slab in our DFT code, 2 runs (136 atoms): 340 to 353 s each on 60 vCPUs (Intel Xeon).", "r²SCAN+rVV10 single point of a slab in our DFT code, 3 runs (66 to 70 atoms): 84 to 257 s each on 16 vCPUs (AMD EPYC, Intel Xeon)."]}